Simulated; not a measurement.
{"material": "P4₂/mbc PdSe(001) on I-42m Cu₂ZnGeSe₄(001)", "family": "junctions of semiconductors and insulators", "design": {"substrate": "Cu2ZnGeSe4", "film": "PdSe", "fit": 1}, "method": "One abrupt interface between two stoichiometric slabs in vacuum, at 0 K, with the film strained to the substrate. Indices are on the axes of each space group's standard setting. Each crystal was relaxed beforehand in r²SCAN+rVV10 in VASP. The learned potential PET-MAD ranked its faces and endings, and with D3 chose the arrangement, and but for magnetic metals and some other magnets set the film's thinning and inner displacements and each slab's far face, which DFT holds as they are. r²SCAN+rVV10 in our DFT code (PAW, 480 eV, dipole correction) relaxed up to 6 Å on each side of the interface, and the same atoms of each slab alone, for up to three pairs of endings. The values are those of the pair with the highest work of separation less the cost of its two cuts, which is the potential's less what the bare slabs gain in DFT. That pair's bare film is then compared, by its shape, with a table, made once beforehand, of the substrates that this library's calculations relaxed for the same cut of its face. Here the most like of them lies clearly above the lowest in a cell that tiles this one, of those with no more paired anions. So the film is also started from that lowest slab, strained to fit, and relaxed and run in the same way as the search's. It ends 0.21 J/m² lower, so the work of separation, the film's bare levels and the dipole are that film's. The field that carries the film's band edges to the interface in the joined cell is still fitted with the search's own film. Band edges are those of the unstrained bulk crystals in HSE06, plus any spin–orbit shift, lined up by the atoms' potentials in each slab's middle, and followed to the interface along any field there. The spin–orbit shifts of Cu₂ZnGeSe₄ are HSE06's own, on that build. They're how far the whole zone's edges move, against the mean potential, when the coupling is turned on. The spin–orbit shifts of PdSe are from r²SCAN in VASP. A bare slab's levels follow its field only until a band edge reaches the Fermi level, but the dipole follows it all the way, as the joined cell's levels do.", "check_against_measurements": {"summary": "The valence offsets were compared with published measurements on 103 pairs, whatever face was measured, and the conduction offsets on 40, many of them derived from measured gaps. They were 0.91 and 0.93 eV off (root mean square). Half of the valence offsets were within 0.38 eV, but 19 missed by over 1 eV, and the worst by 3.9 eV. Sorted afterwards, those with a face that is said to be made neutral by a partly filled plane, or with a warning of a field, did no better than predicting no change, and those with a gap of over 6 eV were about 1.2 eV off. The work and the dipole are unchecked. About a fifth of the library was added after this comparison: most of its magnets, ordered alloys and semimetals, every crystal of over 24 atoms, and those with Pr, Nd or a noble gas.", "properties": {"valence offset": {"bar": "missed, with a mean error in a change of 0.92 eV, against a bar of 0.35 and 1.76 for predicting no change", "least_change_taken_as_resolved": "0.95 eV"}, "conduction offset": {"bar": "missed, with a mean error in a change of 0.70 eV, against a bar of 0.35 and 1.42 for predicting no change", "least_change_taken_as_resolved": "0.95 eV"}}}, "known_limit": "Our DFT code often warns that a k-mesh, which is shifted off Γ, lacks the crystal's symmetry. For 107 bulk crystals with that warning, the HSE06 gaps were within 0.1 eV of VASP's. Its effect on the slabs is untested.", "warnings": ["Only those faces of PdSe that have small cells were tried, so it may have one of lower energy.", "Nothing tests how far the two crystals would react in time, or whether this interface could be grown. Other faces, endings or oxygen contents can give very different values."], "caution": "Some of these results are doubtful; see the notes after them.", "substrate": {"formula": "Cu2ZnGeSe4", "space_group": "I-42m", "lattice_lengths_A": [5.562, 5.562, 11.136], "face": "(001)", "cells_in_the_ending": 1, "outer_planes_before_relaxing": "Cu, Se₂ at 1.3 Å, ZnGe at 2.8 Å (the cut goes through a plane of Cu₂, and leaves it partly filled, with Cu)", "on_the_relaxed_bare_face": "each element's outermost atom lies at a depth of 0.0 Å for Cu, 0.2 Å for Se, 1.6 Å for Zn and 1.7 Å for Ge", "hse06_gap_eV": 0.76, "r2scan_rvv10_gap_without_spin_orbit_coupling_eV": 0.11, "spin_orbit_coupling_included": true, "bare_ionisation_energy_eV": 5.14, "bare_electron_affinity_eV": 4.38}, "film": {"formula": "PdSe", "space_group": "P4_2/mbc", "lattice_lengths_A": [11.649, 11.649, 7.026], "face": "(001)", "cells_in_the_ending": 1, "outer_planes_before_relaxing": "Pd₄, Pd₄Se₈ at 1.7 Å, Se₄ at 1.9 Å (the cut goes through a plane of Pd₈, and leaves it partly filled, with Pd₄)", "on_the_relaxed_bare_face": "each element's outermost atom lies at a depth of 0.0 Å for Se and 1.1 Å for Pd", "note": "The lattice lengths are the unstrained crystal's, and the bare levels the strained film's.", "hse06_gap_eV": 0.89, "r2scan_rvv10_gap_without_spin_orbit_coupling_eV": 0.36, "spin_orbit_coupling_included": true, "bare_ionisation_energy_eV": 5.89, "bare_electron_affinity_eV": 5.0}, "fit": "1 cell of PdSe(001) on 4 of Cu₂ZnGeSe₄(001), with [010] along [100], in 123.7 Å² and 296 atoms; the film is strained by −4.5% and −4.5% in the plane and +5.7% along its normal", "values": {"valence_offset_eV": -0.19, "conduction_offset_eV": -0.07, "work_of_separation_J_per_m2": 0.73, "shortest_distance_across_A": 2.45, "interface_dipole_eV": 0.64, "alignment": "between types I and II, as the two conduction edges are nearly level"}, "standard_errors": {}, "definitions": {"valence_offset_eV": "The film's valence edge less the substrate's.", "conduction_offset_eV": "The film's conduction edge less the substrate's.", "work_of_separation_J_per_m2": "The energy to part the interface into two relaxed slabs, with the film still strained.", "shortest_distance_across_A": "The shortest distance between an atom of the substrate and one of the film.", "interface_dipole_eV": "How far joining raises the film's levels against the substrate's, from where a common vacuum level puts them."}, "search": ["the learned potential PET-MAD, with D3's dispersion, relaxed 32 placings, and has a work of separation of 0.99 J/m² for this one, against its own bare slabs", "Cu₂ZnGeSe₄ ends, before relaxing and in one cell of its face, in Cu, Se₂ at 1.3 Å, ZnGe at 2.8 Å (the cut goes through a plane of Cu₂, and leaves it partly filled, with Cu)", "PdSe ends, before relaxing and in one cell of its face, in Pd₄, Pd₄Se₈ at 1.7 Å, Se₄ at 1.9 Å (the cut goes through a plane of Pd₈, and leaves it partly filled, with Pd₄)"], "other_endings": [], "bonding": "shortest distance across 2.45 Å (Pd–Se, the film's atom first); contacts within 1.17 times their covalent radii and 0.7 Å of both atoms' shortest: Pd–Se 4.8 per nm² at 2.45–2.70 Å, Se–Cu 5.7 per nm² at 2.52–2.94 Å, Pd–Cu 4.8 per nm² at 2.63–2.96 Å", "structure": {"cell_A": [[11.123, 0.0, 0.0], [0.0, 11.123, 0.0], [0.0, 0.0, 60.48]], "symbols": "Cu Se Se Zn Ge Se Se Cu Cu Se Se Zn Ge Se Se Cu Cu Se Se Zn Ge Se Se Cu Cu Se Se Zn Ge Se Se Cu Cu Se Se Zn Ge Se Se Cu Cu Se Se Zn Ge Se Se Cu Cu Se Se Zn Ge Se Se Cu Cu Se Se Zn Ge Se Se Cu Cu Se Se Zn Ge Se Se Cu Cu Se Se Zn Ge Se Se Cu Cu Se Se Zn Ge Se Se Cu Cu Se Se Zn Ge Se Se Cu Cu Se Se Zn Ge Se Se Cu Cu Se Se Zn Ge Se Se Cu Cu Se Se Zn Ge Se Se Cu Cu Se Se Zn Ge Se Se Cu Pd Pd Pd Pd Se Se Se Se Pd Pd Pd Pd Se Se Se Se Se Se Se Se Pd Pd Pd Pd Pd Pd Pd Pd Se Se Se Se Pd Pd Pd Pd Se Se Se Se Se Se Se Se Pd Pd Pd Pd Pd Pd Pd Pd Se Se Se Se Pd Pd Pd Pd Se Se Se Se Se Se Se Se Pd Pd Pd Pd Pd Pd Pd Pd Se Se Se Se Pd Pd Pd Pd Se Se Se Se Se Se Se Se Pd Pd Pd Pd Pd Pd Pd Pd Se Se Se Se Pd Pd Pd Pd Se Se Se Se Se Se Se Se Pd Pd Pd Pd Pd Pd Pd Pd Se Se Se Se Pd Pd Pd Pd Se Se Se Se Se Se Se Se Pd Pd Pd Pd Pd Pd Pd Pd Se Se Se Se Pd Pd Pd Pd Se Se Se Se Se Se Se Se Pd Pd Pd Pd", "substrate_atoms": 128, "positions_from_the_learned_potential_A": [[2.78, 5.58, 6.78], [1.17, 4.06, 6.97], [4.4, 1.51, 6.97], [2.78, 2.78, 8.38], [5.56, 5.56, 8.44], [4.18, 4.2, 9.88], [1.37, 1.36, 9.88], [5.56, 2.78, 11.22], [2.78, 5.56, 11.22], [4.14, 1.42, 12.57], [1.42, 4.14, 12.57], [5.56, 5.56, 14.01], [2.78, 2.78, 14.01], [1.42, 1.42, 15.45], [4.14, 4.14, 15.45], [2.78, 5.56, 16.79], [5.56, 2.78, 16.79], [1.36, 4.2, 18.14], [4.2, 1.36, 18.14], [2.78, 2.78, 19.58], [5.56, 5.56, 19.58], [4.2, 4.2, 21.02], [1.36, 1.36, 21.02], [5.56, 2.78, 22.35], [2.86, 5.63, 22.37], [4.13, 1.44, 23.71], [1.38, 4.24, 23.62], [11.03, 10.98, 25.13], [2.67, 2.83, 25.03], [1.35, 1.41, 26.43], [3.85, 4.22, 26.61], [11.11, 2.75, 27.83], [2.78, 0.02, 6.78], [1.17, 9.62, 6.97], [4.4, 7.07, 6.97], [2.78, 8.34, 8.38], [5.56, 11.12, 8.44], [4.18, 9.76, 9.88], [1.37, 6.92, 9.88], [5.56, 8.34, 11.22], [2.78, 11.12, 11.22], [4.14, 6.98, 12.57], [1.42, 9.71, 12.57], [5.56, 11.12, 14.01], [2.78, 8.34, 14.01], [1.42, 6.98, 15.45], [4.14, 9.71, 15.45], [2.78, 11.12, 16.79], [5.56, 8.34, 16.79], [1.36, 9.76, 18.14], [4.2, 6.92, 18.14], [2.78, 8.34, 19.58], [5.56, 11.12, 19.58], [4.2, 9.76, 21.02], [1.36, 6.92, 21.02], [5.56, 8.34, 22.4], [2.78, 11.11, 22.36], [4.18, 6.98, 23.83], [1.44, 9.68, 23.72], [0.1, 5.74, 25.14], [2.71, 8.32, 25.25], [1.43, 7.01, 26.73], [4.04, 9.79, 26.69], [0.02, 8.5, 28.21], [8.34, 5.58, 6.78], [6.73, 4.06, 6.97], [9.96, 1.51, 6.97], [8.34, 2.78, 8.38], [11.12, 5.56, 8.44], [9.75, 4.2, 9.88], [6.94, 1.36, 9.88], [11.12, 2.78, 11.22], [8.34, 5.56, 11.22], [9.71, 1.42, 12.57], [6.98, 4.14, 12.57], [11.12, 5.56, 14.01], [8.34, 2.78, 14.01], [6.98, 1.42, 15.45], [9.71, 4.14, 15.45], [8.34, 5.56, 16.79], [11.12, 2.78, 16.79], [6.92, 4.2, 18.14], [9.76, 1.36, 18.14], [8.34, 2.78, 19.58], [11.12, 5.56, 19.58], [9.76, 4.2, 21.02], [6.92, 1.36, 21.02], [0.01, 2.79, 22.33], [8.35, 5.58, 22.37], [9.75, 1.33, 23.59], [6.97, 4.13, 23.71], [5.5, 0.02, 25.24], [8.46, 2.74, 25.0], [7.28, 1.33, 26.55], [9.8, 4.15, 26.39], [5.6, 2.83, 26.06], [8.34, 0.02, 6.78], [6.73, 9.62, 6.97], [9.96, 7.07, 6.97], [8.34, 8.34, 8.38], [11.12, 11.12, 8.44], [9.75, 9.76, 9.88], [6.94, 6.92, 9.88], [11.12, 8.34, 11.22], [8.34, 11.12, 11.22], [9.71, 6.98, 12.57], [6.98, 9.71, 12.57], [11.12, 11.12, 14.01], [8.34, 8.34, 14.01], [6.98, 6.98, 15.45], [9.71, 9.71, 15.45], [8.34, 11.12, 16.79], [11.12, 8.34, 16.79], [6.92, 9.76, 18.14], [9.76, 6.92, 18.14], [8.34, 8.34, 19.58], [11.12, 11.12, 19.58], [9.76, 9.76, 21.02], [6.92, 6.92, 21.02], [0.0, 8.35, 22.36], [8.26, 11.04, 22.37], [9.69, 7.01, 23.71], [6.93, 9.69, 23.83], [5.62, 5.55, 25.26], [8.39, 8.35, 25.25], [7.11, 6.86, 26.71], [9.65, 9.74, 26.69], [5.56, 8.31, 27.78], [10.74, 6.97, 53.7], [0.56, 9.47, 53.7], [8.7, 5.11, 53.49], [2.58, 0.22, 53.5], [9.74, 10.08, 52.48], [1.56, 6.38, 52.48], [4.65, 0.88, 52.47], [6.63, 4.46, 52.45], [6.85, 6.88, 52.23], [9.84, 1.32, 52.23], [4.44, 9.58, 52.24], [1.45, 4.01, 52.23], [10.15, 3.73, 52.19], [6.84, 9.32, 52.41], [1.15, 1.61, 52.19], [4.45, 7.14, 52.41], [9.23, 6.97, 51.87], [2.06, 9.49, 51.87], [3.85, 3.9, 52.05], [7.45, 1.43, 52.05], [9.8, 8.8, 50.33], [1.5, 7.66, 50.32], [7.06, 3.17, 50.37], [4.24, 2.17, 50.37], [7.22, 10.73, 50.42], [4.08, 5.73, 50.42], [9.66, 5.19, 50.29], [1.64, 0.15, 50.29], [1.98, 9.45, 48.69], [9.32, 7.01, 48.69], [7.55, 1.4, 48.75], [3.76, 3.94, 48.75], [4.37, 9.53, 48.5], [1.38, 3.96, 48.48], [6.93, 6.94, 48.5], [9.92, 1.38, 48.48], [1.19, 1.58, 48.45], [4.55, 7.14, 48.53], [10.12, 3.76, 48.45], [6.76, 9.32, 48.52], [1.33, 6.33, 48.27], [9.98, 10.14, 48.27], [6.87, 4.55, 48.3], [4.44, 0.79, 48.3], [10.72, 6.83, 46.65], [0.59, 9.64, 46.65], [6.18, 1.26, 46.66], [5.13, 4.07, 46.66], [8.64, 4.25, 46.65], [2.68, 1.1, 46.65], [8.2, 9.8, 46.66], [3.11, 6.66, 46.65], [9.97, 10.13, 45.01], [1.34, 6.33, 45.01], [4.45, 0.77, 45.01], [6.86, 4.57, 45.01], [6.93, 6.94, 44.79], [9.92, 1.39, 44.8], [4.38, 9.52, 44.79], [1.38, 3.94, 44.81], [10.11, 3.78, 44.81], [6.77, 9.33, 44.79], [1.19, 1.55, 44.81], [4.54, 7.12, 44.78], [9.32, 6.99, 44.59], [1.99, 9.47, 44.59], [3.75, 3.87, 44.59], [7.55, 1.46, 44.58], [9.82, 8.73, 42.94], [1.5, 7.73, 42.94], [7.06, 3.2, 42.94], [4.25, 2.14, 42.94], [7.23, 10.81, 42.94], [4.08, 5.64, 42.94], [9.66, 5.22, 42.94], [1.67, 0.12, 42.94], [1.99, 9.47, 41.29], [9.32, 6.99, 41.29], [7.55, 1.46, 41.3], [3.75, 3.87, 41.3], [4.38, 9.52, 41.09], [1.38, 3.94, 41.07], [6.93, 6.94, 41.09], [9.93, 1.39, 41.08], [1.2, 1.55, 41.07], [4.54, 7.12, 41.1], [10.11, 3.78, 41.07], [6.77, 9.33, 41.1], [1.34, 6.33, 40.87], [9.98, 10.13, 40.88], [6.86, 4.57, 40.87], [4.45, 0.77, 40.87], [10.72, 6.83, 39.23], [0.59, 9.64, 39.23], [6.18, 1.26, 39.23], [5.13, 4.07, 39.23], [8.64, 4.25, 39.23], [2.68, 1.1, 39.23], [8.2, 9.8, 39.23], [3.11, 6.66, 39.22], [9.97, 10.13, 37.58], [1.34, 6.33, 37.58], [4.45, 0.77, 37.58], [6.86, 4.57, 37.58], [6.93, 6.94, 37.36], [9.92, 1.39, 37.38], [4.38, 9.52, 37.36], [1.38, 3.94, 37.38], [10.11, 3.78, 37.38], [6.77, 9.33, 37.36], [1.19, 1.55, 37.39], [4.54, 7.12, 37.35], [9.32, 6.99, 37.17], [1.99, 9.47, 37.16], [3.75, 3.87, 37.16], [7.55, 1.46, 37.16], [9.82, 8.73, 35.52], [1.5, 7.73, 35.52], [7.06, 3.2, 35.52], [4.25, 2.14, 35.52], [7.23, 10.81, 35.52], [4.08, 5.64, 35.51], [9.66, 5.22, 35.52], [1.67, 0.12, 35.52], [1.98, 9.46, 33.88], [9.35, 6.99, 33.87], [7.55, 1.46, 33.9], [3.75, 3.87, 33.91], [4.36, 9.5, 33.66], [1.39, 3.94, 33.65], [6.97, 6.97, 33.66], [9.91, 1.38, 33.66], [1.17, 1.56, 33.67], [4.58, 7.11, 33.65], [10.13, 3.77, 33.66], [6.75, 9.36, 33.64], [1.38, 6.33, 33.43], [9.94, 10.12, 33.44], [6.92, 4.59, 33.49], [4.38, 0.76, 33.48], [10.74, 6.79, 31.82], [0.6, 9.7, 31.83], [6.16, 1.31, 31.9], [5.13, 4.07, 31.92], [8.67, 4.24, 31.83], [2.62, 1.1, 31.82], [8.19, 9.79, 31.74], [3.14, 6.67, 31.76], [10.02, 10.13, 30.15], [1.33, 6.36, 30.15], [4.43, 0.84, 30.23], [6.86, 4.6, 30.25], [7.0, 7.05, 30.0], [9.91, 1.41, 29.92], [4.37, 9.52, 29.96], [1.35, 3.97, 29.93], [10.03, 3.9, 29.8], [6.81, 9.49, 29.69], [1.23, 1.49, 29.84], [4.56, 7.08, 29.75], [9.45, 7.24, 29.74], [1.92, 9.29, 29.77], [3.73, 4.13, 29.94], [7.53, 1.29, 29.89], [6.97, 3.09, 28.37], [4.25, 2.38, 28.36], [8.75, 5.4, 28.25], [2.37, 0.02, 28.21]], "relaxed_positions_A": [[2.78, 5.58, 6.78], [1.17, 4.06, 6.97], [4.4, 1.51, 6.97], [2.78, 2.78, 8.38], [5.56, 5.56, 8.44], [4.18, 4.2, 9.88], [1.37, 1.36, 9.88], [5.56, 2.78, 11.22], [2.78, 5.56, 11.22], [4.14, 1.42, 12.57], [1.42, 4.14, 12.57], [5.56, 5.56, 14.01], [2.78, 2.78, 14.01], [1.42, 1.42, 15.45], [4.14, 4.14, 15.45], [2.78, 5.56, 16.79], [5.56, 2.78, 16.79], [1.36, 4.2, 18.14], [4.2, 1.36, 18.14], [2.78, 2.78, 19.58], [5.56, 5.56, 19.58], [4.2, 4.2, 21.02], [1.36, 1.36, 21.02], [5.55, 2.77, 22.34], [2.85, 5.63, 22.36], [4.12, 1.44, 23.7], [1.35, 4.25, 23.6], [11.06, 10.96, 25.14], [2.66, 2.85, 25.01], [1.36, 1.42, 26.44], [3.83, 4.23, 26.59], [11.1, 2.77, 27.85], [2.78, 0.02, 6.78], [1.17, 9.62, 6.97], [4.4, 7.07, 6.97], [2.78, 8.34, 8.38], [5.56, 11.12, 8.44], [4.18, 9.76, 9.88], [1.37, 6.92, 9.88], [5.56, 8.34, 11.22], [2.78, 11.12, 11.22], [4.14, 6.98, 12.57], [1.42, 9.71, 12.57], [5.56, 11.12, 14.01], [2.78, 8.34, 14.01], [1.42, 6.98, 15.45], [4.14, 9.71, 15.45], [2.78, 11.12, 16.79], [5.56, 8.34, 16.79], [1.36, 9.76, 18.14], [4.2, 6.92, 18.14], [2.78, 8.34, 19.58], [5.56, 11.12, 19.58], [4.2, 9.76, 21.02], [1.36, 6.92, 21.02], [5.56, 8.34, 22.39], [2.78, 11.12, 22.36], [4.2, 6.96, 23.82], [1.45, 9.66, 23.7], [0.07, 5.74, 25.14], [2.72, 8.29, 25.23], [1.43, 6.98, 26.71], [4.01, 9.76, 26.69], [0.0, 8.41, 28.16], [8.34, 5.58, 6.78], [6.73, 4.06, 6.97], [9.96, 1.51, 6.97], [8.34, 2.78, 8.38], [11.12, 5.56, 8.44], [9.75, 4.2, 9.88], [6.94, 1.36, 9.88], [11.12, 2.78, 11.22], [8.34, 5.56, 11.22], [9.71, 1.42, 12.57], [6.98, 4.14, 12.57], [11.12, 5.56, 14.01], [8.34, 2.78, 14.01], [6.98, 1.42, 15.45], [9.71, 4.14, 15.45], [8.34, 5.56, 16.79], [11.12, 2.78, 16.79], [6.92, 4.2, 18.14], [9.76, 1.36, 18.14], [8.34, 2.78, 19.58], [11.12, 5.56, 19.58], [9.76, 4.2, 21.02], [6.92, 1.36, 21.02], [0.0, 2.79, 22.32], [8.35, 5.57, 22.36], [9.78, 1.31, 23.57], [6.98, 4.12, 23.68], [5.47, 0.02, 25.24], [8.46, 2.71, 24.97], [7.28, 1.32, 26.54], [9.77, 4.12, 26.39], [5.6, 2.84, 26.21], [8.34, 0.02, 6.78], [6.73, 9.62, 6.97], [9.96, 7.07, 6.97], [8.34, 8.34, 8.38], [11.12, 11.12, 8.44], [9.75, 9.76, 9.88], [6.94, 6.92, 9.88], [11.12, 8.34, 11.22], [8.34, 11.12, 11.22], [9.71, 6.98, 12.57], [6.98, 9.71, 12.57], [11.12, 11.12, 14.01], [8.34, 8.34, 14.01], [6.98, 6.98, 15.45], [9.71, 9.71, 15.45], [8.34, 11.12, 16.79], [11.12, 8.34, 16.79], [6.92, 9.76, 18.14], [9.76, 6.92, 18.14], [8.34, 8.34, 19.58], [11.12, 11.12, 19.58], [9.76, 9.76, 21.02], [6.92, 6.92, 21.02], [0.0, 8.34, 22.36], [8.26, 11.05, 22.36], [9.67, 7.02, 23.7], [6.92, 9.71, 23.81], [5.65, 5.54, 25.27], [8.39, 8.38, 25.23], [7.14, 6.9, 26.71], [9.66, 9.74, 26.7], [5.56, 8.31, 27.79], [10.74, 6.98, 53.71], [0.57, 9.47, 53.71], [8.71, 5.12, 53.51], [2.59, 0.22, 53.51], [9.75, 10.08, 52.49], [1.57, 6.38, 52.49], [4.66, 0.88, 52.48], [6.64, 4.46, 52.47], [6.85, 6.88, 52.25], [9.85, 1.32, 52.24], [4.45, 9.58, 52.26], [1.46, 4.02, 52.25], [10.15, 3.73, 52.2], [6.85, 9.32, 52.42], [1.15, 1.61, 52.21], [4.46, 7.14, 52.43], [9.23, 6.97, 51.88], [2.07, 9.49, 51.88], [3.86, 3.91, 52.06], [7.45, 1.43, 52.06], [9.8, 8.8, 50.34], [1.51, 7.66, 50.34], [7.07, 3.17, 50.39], [4.25, 2.17, 50.39], [7.23, 10.73, 50.44], [4.08, 5.73, 50.44], [9.66, 5.2, 50.3], [1.65, 0.15, 50.31], [1.99, 9.46, 48.7], [9.33, 7.01, 48.7], [7.55, 1.4, 48.77], [3.77, 3.94, 48.77], [4.38, 9.53, 48.52], [1.39, 3.96, 48.49], [6.94, 6.94, 48.52], [9.93, 1.38, 48.5], [1.2, 1.59, 48.47], [4.55, 7.14, 48.54], [10.12, 3.76, 48.47], [6.77, 9.32, 48.54], [1.34, 6.33, 48.29], [9.99, 10.14, 48.29], [6.88, 4.55, 48.32], [4.45, 0.79, 48.32], [10.73, 6.83, 46.67], [0.6, 9.64, 46.67], [6.19, 1.27, 46.67], [5.13, 4.07, 46.67], [8.64, 4.25, 46.67], [2.68, 1.1, 46.67], [8.21, 9.8, 46.67], [3.11, 6.67, 46.67], [9.98, 10.13, 45.02], [1.34, 6.33, 45.02], [4.45, 0.77, 45.03], [6.87, 4.57, 45.03], [6.94, 6.94, 44.8], [9.93, 1.39, 44.82], [4.39, 9.52, 44.8], [1.39, 3.94, 44.82], [10.12, 3.79, 44.83], [6.78, 9.34, 44.8], [1.2, 1.55, 44.83], [4.55, 7.13, 44.8], [9.32, 6.99, 44.61], [2.0, 9.47, 44.6], [3.76, 3.87, 44.6], [7.56, 1.46, 44.6], [9.82, 8.73, 42.96], [1.5, 7.73, 42.96], [7.07, 3.2, 42.96], [4.26, 2.14, 42.96], [7.23, 10.81, 42.96], [4.09, 5.64, 42.96], [9.66, 5.22, 42.96], [1.67, 0.12, 42.96], [2.0, 9.47, 41.31], [9.32, 6.99, 41.31], [7.56, 1.46, 41.32], [3.76, 3.87, 41.31], [4.39, 9.52, 41.11], [1.39, 3.95, 41.09], [6.94, 6.95, 41.11], [9.93, 1.39, 41.09], [1.2, 1.55, 41.09], [4.54, 7.13, 41.11], [10.12, 3.79, 41.09], [6.78, 9.34, 41.11], [1.35, 6.33, 40.89], [9.98, 10.13, 40.89], [6.87, 4.57, 40.89], [4.45, 0.77, 40.89], [10.73, 6.83, 39.24], [0.6, 9.64, 39.24], [6.19, 1.27, 39.25], [5.13, 4.07, 39.24], [8.64, 4.25, 39.24], [2.68, 1.1, 39.24], [8.21, 9.8, 39.25], [3.11, 6.67, 39.24], [9.98, 10.13, 37.6], [1.34, 6.33, 37.6], [4.45, 0.77, 37.6], [6.87, 4.57, 37.6], [6.94, 6.94, 37.38], [9.93, 1.39, 37.39], [4.39, 9.52, 37.38], [1.39, 3.94, 37.4], [10.12, 3.79, 37.4], [6.78, 9.34, 37.37], [1.2, 1.55, 37.4], [4.55, 7.13, 37.37], [9.32, 6.99, 37.18], [2.0, 9.47, 37.18], [3.76, 3.87, 37.18], [7.56, 1.46, 37.17], [9.82, 8.73, 35.53], [1.5, 7.73, 35.53], [7.07, 3.2, 35.53], [4.26, 2.14, 35.53], [7.23, 10.81, 35.53], [4.09, 5.64, 35.53], [9.66, 5.22, 35.53], [1.67, 0.12, 35.53], [1.97, 9.46, 33.88], [9.36, 7.0, 33.88], [7.54, 1.47, 33.92], [3.77, 3.87, 33.92], [4.35, 9.49, 33.68], [1.4, 3.95, 33.68], [6.98, 6.98, 33.67], [9.91, 1.39, 33.69], [1.17, 1.57, 33.7], [4.59, 7.11, 33.67], [10.15, 3.77, 33.69], [6.74, 9.36, 33.66], [1.4, 6.33, 33.43], [9.92, 10.14, 33.44], [6.95, 4.6, 33.51], [4.38, 0.74, 33.5], [10.76, 6.79, 31.82], [0.57, 9.73, 31.82], [6.14, 1.32, 31.92], [5.18, 4.05, 31.94], [8.72, 4.26, 31.84], [2.6, 1.1, 31.85], [8.15, 9.79, 31.76], [3.17, 6.7, 31.77], [9.97, 10.2, 30.18], [1.37, 6.36, 30.17], [4.41, 0.83, 30.27], [6.89, 4.61, 30.29], [7.02, 7.08, 30.05], [9.88, 1.48, 29.97], [4.32, 9.49, 30.01], [1.42, 3.96, 29.95], [10.09, 3.96, 29.82], [6.75, 9.49, 29.72], [1.21, 1.49, 29.88], [4.59, 7.08, 29.76], [9.46, 7.27, 29.76], [1.87, 9.3, 29.74], [3.79, 4.09, 29.95], [7.51, 1.34, 29.91], [7.04, 3.16, 28.39], [4.18, 2.31, 28.38], [8.86, 5.47, 28.23], [2.33, 0.01, 28.21]], "largest_force_eV_per_A": 0.048}, "notes_on_the_results": {"warnings": ["Cu₂ZnGeSe₄'s bare levels, and so the dipole, are those of its partly filled plane, and may be far from a real surface's. So may the line-up, where the crystals hardly bond.", "Alone, the slab of PdSe has states deep in its gap, as a face that isn't fully reconstructed does. Its bare levels, the dipole and the work may therefore be far from a real surface's, and so may the line-up where the crystals hardly bond.", "The joined cell has rearranged, moving an atom of Cu in Cu₂ZnGeSe₄ by 1.7 Å, and another search could end elsewhere.", "Alone, the slab of PdSe has rearranged, moving an atom of Pd by 2.2 Å. Its bare levels are that slab's, and the work is measured against it.", "The joined cell is the search's own, and wasn't started again from the lower bare film, so it may not be the lowest. A lower one would have a higher work, and could have another line-up and dipole.", "The comparison with measurements had each search's own bare slabs and joined cell, so it doesn't test a work that is found this way.", "The comparison with measurements had no search of the whole zone, and took every spin–orbit shift from r²SCAN, so it doesn't test how the edges of Cu₂ZnGeSe₄ are found here."]}, "run_times": ["structure search with the learned potential PET-MAD and D3 (296 atoms): 610 s on 16 vCPUs (AMD EPYC).", "r²SCAN+rVV10 potentials and edges of a bulk crystal in our DFT code, 2 runs (8 to 48 atoms): 9 to 15 s each on 16 vCPUs (AMD EPYC, Intel Xeon).", "HSE06 band edges of a bulk crystal in our DFT code (8 atoms): 12 s on 16 vCPUs (AMD EPYC).", "HSE06 band edges of a bulk crystal in our DFT code (48 atoms): 32 s on 60 vCPUs (AMD EPYC).", "r²SCAN+rVV10 relaxation of a slab in our DFT code (296 atoms): 1,816 s on 60 vCPUs (Intel Xeon).", "r²SCAN+rVV10 single point of a slab in our DFT code (296 atoms): 500 s on 60 vCPUs (Intel Xeon).", "r²SCAN+rVV10 relaxation of a slab in our DFT code, 2 runs (128 to 168 atoms): 304 to 738 s each on 16 vCPUs (AMD EPYC, Intel Xeon).", "r²SCAN+rVV10 single point of a slab in our DFT code, 2 runs (128 to 168 atoms): 168 to 234 s each on 16 vCPUs (Intel Xeon).", "r²SCAN+rVV10 relaxation of a slab in our DFT code, with no result as it stopped with an error, 2 runs: 581 to 926 s each on 16 vCPUs (AMD EPYC, Intel Xeon).", "r²SCAN+rVV10 single point of a slab in our DFT code, with no result as it stopped with an error, 2 runs: 991 to 1,199 s each on 16 vCPUs (Intel Xeon).", "r²SCAN+rVV10 relaxation of the film that starts from the table's slab in our DFT code (168 atoms): 1,180 s on 16 vCPUs (Intel Xeon).", "r²SCAN+rVV10 single point of the film that starts from the table's slab in our DFT code (168 atoms): 247 s on 16 vCPUs (Intel Xeon).", "HSE06 band edges of Cu₂ZnGeSe₄, at listed points and over the zone, in our DFT code (8 atoms): 16 s on 16 vCPUs (AMD EPYC).", "HSE06 band edges of Cu₂ZnGeSe₄ over the zone, without and with spin–orbit coupling, each started from r²SCAN, in our DFT code (8 atoms): 147 s on 16 vCPUs (Intel Xeon).", "HSE06 band edges of PdSe, at listed points and over the zone, in our DFT code (48 atoms): 74 s on 16 vCPUs (AMD EPYC)."]}